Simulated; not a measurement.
{"formula": "La3Al2Ge2", "space_group": "Immm", "property": "Bader charges", "method": {"name": "r²SCAN, with Bader's analysis of the density", "program": "our DFT code", "known_error": "In our tests on over 100 crystals, our DFT code's and VASP's mean charges of an element differed by 0.01 e in the median, and by about 0.3 e at most, in perchlorates, where our DFT code's match a calculation with all the electrons."}, "notes": ["Sites are numbered by element in the order of the structure's list, and are given only where an element's atoms differ by 0.05 e or more.", "A Bader charge is not an oxidation state: in a salt it's usually smaller, and in an alloy it also counts how the atoms share the space.", "Our own script averages the atoms' charges, and gives any maximum of the density on a bond between two like atoms of a non-metal or metalloid to those atoms.", "Electrons between the atoms, as in an electride, count as an atom's unless the density has a maximum there.", "The remaining notes are on the crystal's structure and ground state.", "r²SCAN can give a metal moments that are too large, or that the real one lacks, and can choose the wrong order."], "caution": "The crystal's structure or ground state is in some doubt; see the notes after the results.", "structure": {"cell": {"a": 4.175, "b": 4.549, "c": 19.331}, "sites": [["La", "2a", 0, 0, 0], ["La", "4j", 0.5, 0, 0.1873], ["Al", "4i", 0, 0, 0.4341], ["Ge", "4j", 0.5, 0, 0.3591]], "relaxed_in": "r²SCAN", "starting_structure": "a guess, made by putting other elements into a known structure and scaling its cell"}, "values": {"mean_charges_e": {"La": 1.25, "Al": 0.24, "Ge": -2.11}, "charges_of_unlike_sites_e": {"La1": 1.32, "La2": 1.22}, "mean_basin_volumes_Å3": {"La": 26.1, "Al": 18.7, "Ge": 34.0}}, "ground_state": {"method": "r²SCAN", "program": "our DFT code", "energy_above_hull_meV_per_atom": 0, "magnetic_order": "antiferromagnetic"}, "notes_on_the_results": {"notes": ["The remaining notes are on the crystal's structure and ground state.", "Learned potentials relaxed some other structures of this formula and put them higher, and DFT didn't calculate them, so one may still be lower."]}, "run_times": {"this_property": ["Our DFT code, r²SCAN single point with Bader charges (14 atoms, 256 k-points, spin-polarised): 42 s on 16 vCPUs (AMD EPYC)."]}}